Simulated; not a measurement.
{"series": "Adsorption of aromatic rings on hydroxylated α-Al₂O₃(0001), with 15.3 bridging OH per nm²", "what_changes": "the ring", "about": "These values are gathered from the members' own records, and the series may have further members that aren't given here. A pair of members is compared in the methods that have both. The methods disagree on it if two put it in opposite orders, each by more than any stated margin, and it's otherwise too close to tell if one is within that margin. Signs are counted likewise. A percentage is null where the mean size is within the margin. Agreement between methods doesn't show that they're right.", "quantities": [{"quantity": "adsorption energy, in eV", "methods_and_checks": ["Plane-wave PAW DFT, with one adsorbate in a periodic slab's cell. A learned potential proposed the poses, r²SCAN+rVV10 relaxed the best, and the other functionals took its lowest structure, which they relaxed again on metals and left as it was elsewhere, so another form may be lower in them. Each value is for the lowest structure found in which the adsorbate stays whole, counted from the clean slab and the free adsorbate, and is negative for binding. A member that reacted in every start, or in effect in its lowest structure, is missing. Reactions weren't searched for and no barrier was calculated, so a member with no remark on a lower product may be only metastable too. Members can also differ in their cell, as each one's coverage shows, and unlike surfaces in their slab's thickness and in how fully they're ended."], "members": [{"member": "C6H6", "note": "0.7 per nm²; no bond to the surface; its class is unchecked against measurements", "r²SCAN+rVV10": -0.48, "rev-vdW-DF2": -0.42, "RPBE-D3": -0.53, "HSE06-D3": -0.56, "ωB97M-V": -0.53}, {"member": "pyridine", "note": "0.7 per nm²; hydrogen-bonded; its class is unchecked against measurements", "r²SCAN+rVV10": -0.63, "rev-vdW-DF2": -0.57, "RPBE-D3": -0.64, "HSE06-D3": -0.7, "ωB97M-V": -0.64}, {"member": "pyrrole", "note": "0.7 per nm²; hydrogen-bonded; its class is unchecked against measurements", "r²SCAN+rVV10": -0.66, "rev-vdW-DF2": -0.6, "RPBE-D3": -0.69, "HSE06-D3": -0.71, "ωB97M-V": -0.66}, {"member": "thiophene", "note": "0.7 per nm²; no bond to the surface; its class is unchecked against measurements", "r²SCAN+rVV10": -0.49, "rev-vdW-DF2": -0.43, "RPBE-D3": -0.52, "HSE06-D3": -0.58, "ωB97M-V": -0.54}, {"member": "imidazole", "note": "0.7 per nm²; no bond to the surface; its class is unchecked against measurements", "r²SCAN+rVV10": -0.69, "rev-vdW-DF2": -0.6, "RPBE-D3": -0.68, "HSE06-D3": -0.72, "ωB97M-V": -0.71}, {"member": "triazole", "note": "0.7 per nm²; hydrogen-bonded; its class is unchecked against measurements", "r²SCAN+rVV10": -0.85, "rev-vdW-DF2": -0.82, "RPBE-D3": -0.82, "HSE06-D3": -0.9, "ωB97M-V": -0.82}, {"member": "benzotriazole", "note": "0.7 per nm²; hydrogen-bonded; its class is unchecked against measurements", "r²SCAN+rVV10": -1.02, "rev-vdW-DF2": -0.94, "RPBE-D3": -0.99, "HSE06-D3": -1.08, "ωB97M-V": -1.04}], "agreement": {"margin": 0.05, "all methods": {"on_each_member's_sign": {"agree": 7, "disagree": 0}, "on_each_pair's_order": {"agree": 17, "disagree": 0, "too_close_to_tell": 4}}, "rev-vdW-DF2 against r²SCAN+rVV10": {"on_each_member's_sign": {"agree": 7, "disagree": 0}, "on_each_pair's_order": {"agree": 17, "disagree": 0, "too_close_to_tell": 4}, "mean_difference": 0.0629, "mean_absolute_difference_as_percent_of_the_mean_size": 9.1, "mean_absolute_difference_in_changes_between_members_as_percent_of_their_mean_size": 9.2}, "RPBE-D3 against r²SCAN+rVV10": {"on_each_member's_sign": {"agree": 7, "disagree": 0}, "on_each_pair's_order": {"agree": 17, "disagree": 0, "too_close_to_tell": 4}, "mean_difference": -0.00714, "mean_absolute_difference_as_percent_of_the_mean_size": 3.9, "mean_absolute_difference_in_changes_between_members_as_percent_of_their_mean_size": 16.7}, "HSE06-D3 against r²SCAN+rVV10": {"on_each_member's_sign": {"agree": 7, "disagree": 0}, "on_each_pair's_order": {"agree": 17, "disagree": 0, "too_close_to_tell": 4}, "mean_difference": -0.0614, "mean_absolute_difference_as_percent_of_the_mean_size": 8.9, "mean_absolute_difference_in_changes_between_members_as_percent_of_their_mean_size": 10.8}, "ωB97M-V against r²SCAN+rVV10": {"on_each_member's_sign": {"agree": 7, "disagree": 0}, "on_each_pair's_order": {"agree": 18, "disagree": 0, "too_close_to_tell": 3}, "mean_difference": -0.0171, "mean_absolute_difference_as_percent_of_the_mean_size": 3.7, "mean_absolute_difference_in_changes_between_members_as_percent_of_their_mean_size": 14.6}}}]}